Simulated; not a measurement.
{"material": "P-4m2 AlInP₂(112) [zincblende (110)] on P2₁/c SrNb₂O₆(010)", "family": "junctions of semiconductors and insulators", "design": {"substrate": "SrNb2O6", "film": "AlInP2", "fit": 1}, "method": "One abrupt interface between two stoichiometric slabs in vacuum, at 0 K, with the film strained to the substrate. Indices are on the axes of each space group's standard setting. Each crystal was relaxed beforehand in r²SCAN+rVV10 in VASP. The learned potential PET-MAD ranked its faces and endings, and with D3 chose the arrangement, and but for magnetic metals and some other magnets set the film's thinning and inner displacements and each slab's far face, which DFT holds as they are. r²SCAN+rVV10 in our DFT code (PAW, 480 eV, dipole correction) relaxed up to 6 Å on each side of the interface, and the same atoms of each slab alone, for up to three pairs of endings. The values are those of the pair with the highest work of separation less the cost of its two cuts, which is the potential's less what the bare slabs gain in DFT. Band edges are those of the unstrained bulk crystals in HSE06, plus any spin–orbit shift from r²SCAN in VASP, lined up by the atoms' potentials in each slab's middle, and followed to the interface along any field there.", "check_against_measurements": {"summary": "The valence offsets were compared with published measurements on 103 pairs, whatever face was measured, and the conduction offsets on 40, many of them derived from measured gaps. They were 0.91 and 0.93 eV off (root mean square). Half of the valence offsets were within 0.38 eV, but 19 missed by over 1 eV, and the worst by 3.9 eV. Sorted afterwards, those with a face that is said to be made neutral by a partly filled plane, or with a warning of a field, did no better than predicting no change, and those with a gap of over 6 eV were about 1.2 eV off. The work and the dipole are unchecked. About a fifth of the library was added after this comparison: most of its magnets, ordered alloys and semimetals, every crystal of over 24 atoms, and those with Pr, Nd or a noble gas.", "properties": {"valence offset": {"bar": "missed, with a mean error in a change of 0.92 eV, against a bar of 0.35 and 1.76 for predicting no change", "least_change_taken_as_resolved": "0.95 eV"}, "conduction offset": {"bar": "missed, with a mean error in a change of 0.70 eV, against a bar of 0.35 and 1.42 for predicting no change", "least_change_taken_as_resolved": "0.95 eV"}}}, "warnings": ["Only those faces of SrNb₂O₆ that have small cells were tried, so it may have one of lower energy.", "AlInP₂ is a small ordered cell, which stands for a crystal whose mixed atoms are usually disordered. Its gap and band edges may differ from a random one's by a few tenths of an eV.", "Nothing tests how far the two crystals would react in time, or whether this interface could be grown. Other faces, endings or oxygen contents can give very different values."], "substrate": {"formula": "SrNb2O6", "space_group": "P2_1/c", "lattice_lengths_A": [7.688, 5.586, 11.003], "face": "(010)", "cells_in_the_ending": 1, "outer_planes_before_relaxing": "O₂, O₃ at 0.4 Å, SrNb₂O at 1.0 Å, SrNb₂O at 1.4 Å", "on_the_relaxed_bare_face": "each element's outermost atom lies at a depth of 0.0 Å for O, 1.0 Å for Nb and 1.2 Å for Sr", "hse06_gap_eV": 4.51, "r2scan_rvv10_gap_without_spin_orbit_coupling_eV": 3.51, "spin_orbit_coupling_included": true, "bare_ionisation_energy_eV": 7.72, "bare_electron_affinity_eV": 3.21}, "film": {"formula": "AlInP2", "space_group": "P-4m2", "lattice_lengths_A": [4.0, 4.0, 5.688], "face": "(112)", "cells_in_the_ending": 1, "outer_planes_before_relaxing": "AlInP₂, AlInP₂ at 2.1 Å", "on_the_relaxed_bare_face": "each element's outermost atom lies at a depth of 0.0 Å for P, 0.7 Å for In and 0.8 Å for Al", "note": "The lattice lengths are the unstrained crystal's, and the bare levels the strained film's.", "hse06_gap_eV": 2.19, "r2scan_rvv10_gap_without_spin_orbit_coupling_eV": 1.84, "spin_orbit_coupling_included": true, "bare_ionisation_energy_eV": 5.69, "bare_electron_affinity_eV": 3.5}, "fit": "2 cells of AlInP₂(112) on 1 of SrNb₂O₆(010), with [11-1] along [100], in 84.6 Å² and 198 atoms; the film is strained by −2.7% and −4.2% in the plane and +2.6% along its normal", "values": {"valence_offset_eV": 3.13, "conduction_offset_eV": 0.8, "work_of_separation_J_per_m2": 0.68, "shortest_distance_across_A": 1.83, "interface_dipole_eV": 1.09, "alignment": "staggered (type II), with the lower conduction edge in SrNb₂O₆ and the higher valence edge in AlInP₂"}, "standard_errors": {}, "definitions": {"valence_offset_eV": "The film's valence edge less the substrate's.", "conduction_offset_eV": "The film's conduction edge less the substrate's.", "work_of_separation_J_per_m2": "The energy to part the interface into two relaxed slabs, with the film still strained.", "shortest_distance_across_A": "The shortest distance between an atom of the substrate and one of the film.", "interface_dipole_eV": "How far joining raises the film's levels against the substrate's, from where a common vacuum level puts them."}, "search": ["the learned potential PET-MAD, with D3's dispersion, relaxed 32 placings, and has a work of separation of 0.70 J/m² for this one", "SrNb₂O₆ ends, before relaxing and in one cell of its face, in O₂, O₃ at 0.4 Å, SrNb₂O at 1.0 Å, SrNb₂O at 1.4 Å", "AlInP₂ ends, before relaxing and in one cell of its face, in AlInP₂, AlInP₂ at 2.1 Å", "AlInP₂'s indices are on its ordered cell's axes, and its (112) is the (110) face of its parent zincblende"], "other_endings": [], "bonding": "shortest distance across 1.83 Å (Al–O, the film's atom first); contacts within 1.17 times their covalent radii and 0.7 Å of both atoms' shortest: Al–O 1.2 per nm² at 1.83 Å, In–O 1.2 per nm² at 2.23 Å, P–Sr 2.4 per nm² at 3.14–3.44 Å", "structure": {"cell_A": [[7.688, 0.0, 0.0], [0.068, 11.002, 0.0], [0.0, 0.0, 51.2]], "symbols": "O O O O O Sr Nb O Nb Nb O Nb Sr O O O O O O O O O O Sr Nb O Nb Nb O Nb Sr O O O O O O O O O O Sr Nb O Nb Nb O Nb Sr O O O O O O O O O O Sr Nb O Nb Nb O Nb Sr O O O O O O O O O O Sr Nb O Nb Nb O Nb Sr O O O O O O O O O O Sr Nb O Nb Nb O Nb Sr O O O O O O O O O O Sr Nb O Nb Nb O Nb Sr O O O O O P In Al P P In Al P P In Al P P In Al P P In Al P P In Al P P In Al P P In Al P P In Al P P In Al P P In Al P P In Al P P In Al P P In Al P P In Al P P In Al P P In Al P P In Al P", "substrate_atoms": 126, "positions_from_the_learned_potential_A": [[3.73, 0.2, 6.7], [0.1, 0.2, 6.69], [5.83, 9.2, 7.04], [3.61, 3.3, 7.13], [0.25, 3.3, 7.14], [5.8, 6.05, 7.92], [4.01, 9.54, 7.69], [5.77, 1.58, 8.02], [7.74, 9.54, 7.69], [0.03, 1.71, 7.91], [1.99, 9.26, 7.58], [3.83, 1.71, 7.91], [1.95, 4.87, 8.16], [7.53, 7.68, 8.48], [4.09, 7.69, 8.49], [1.93, 1.41, 8.5], [7.54, 10.48, 9.21], [4.18, 10.47, 9.22], [4.13, 5.15, 9.38], [7.46, 5.14, 9.38], [1.95, 6.83, 9.87], [4.1, 2.29, 9.91], [7.47, 2.27, 9.91], [2.0, 10.73, 10.47], [3.75, 7.1, 10.41], [1.95, 3.94, 10.5], [7.73, 7.11, 10.43], [0.08, 3.9, 10.8], [5.8, 7.09, 10.59], [4.01, 3.91, 10.83], [5.78, 0.52, 10.8], [0.44, 8.68, 11.39], [3.5, 8.67, 11.41], [5.8, 4.04, 11.42], [0.26, 5.81, 11.84], [3.66, 5.8, 11.84], [3.59, 0.29, 12.2], [0.27, 0.29, 12.21], [5.84, 9.58, 12.64], [3.47, 3.17, 12.65], [0.4, 3.18, 12.68], [5.8, 5.93, 13.23], [4.08, 9.43, 13.24], [5.76, 1.62, 13.25], [0.15, 9.42, 13.28], [7.61, 1.59, 13.58], [1.99, 9.39, 13.62], [3.68, 1.57, 13.62], [1.95, 5.08, 13.63], [7.36, 7.82, 14.19], [4.29, 7.83, 14.22], [1.91, 1.42, 14.23], [7.49, 10.72, 14.65], [4.17, 10.72, 14.66], [4.14, 5.22, 15.0], [7.46, 5.21, 15.0], [1.95, 6.92, 15.43], [4.26, 2.33, 15.44], [7.33, 2.32, 15.47], [1.99, 10.58, 16.03], [3.71, 7.07, 16.03], [1.96, 3.88, 16.04], [7.64, 7.09, 16.07], [0.11, 3.91, 16.38], [5.8, 7.12, 16.41], [4.04, 3.93, 16.42], [5.77, 0.42, 16.42], [0.43, 8.68, 16.98], [3.5, 8.67, 17.01], [5.81, 4.08, 17.02], [0.3, 5.79, 17.45], [3.62, 5.79, 17.45], [3.59, 0.29, 17.79], [0.27, 0.29, 17.8], [5.84, 9.58, 18.22], [3.47, 3.17, 18.23], [0.4, 3.18, 18.26], [5.8, 5.93, 18.82], [4.08, 9.43, 18.82], [5.76, 1.62, 18.83], [0.15, 9.42, 18.86], [7.61, 1.59, 19.17], [1.99, 9.39, 19.2], [3.68, 1.57, 19.21], [1.95, 5.08, 19.22], [7.36, 7.82, 19.77], [4.29, 7.83, 19.8], [1.91, 1.42, 19.81], [7.49, 10.72, 20.24], [4.17, 10.72, 20.24], [4.11, 5.23, 20.61], [7.47, 5.21, 20.6], [1.95, 6.97, 21.05], [4.26, 2.35, 21.05], [7.32, 2.33, 21.08], [1.98, 10.52, 21.61], [3.74, 7.09, 21.61], [1.95, 3.91, 21.78], [7.64, 7.11, 21.64], [0.06, 3.91, 21.99], [5.8, 7.09, 22.0], [4.02, 3.93, 22.03], [5.76, 0.3, 21.96], [0.3, 8.75, 22.53], [3.65, 8.74, 22.54], [5.81, 4.14, 22.6], [0.3, 5.83, 23.03], [3.63, 5.85, 23.06], [3.59, 0.51, 23.22], [0.21, 0.49, 23.29], [5.84, 9.63, 24.02], [3.59, 3.33, 23.96], [0.29, 3.31, 23.97], [5.81, 6.01, 24.38], [3.94, 9.27, 24.48], [5.77, 1.72, 24.79], [0.07, 9.26, 24.48], [0.02, 1.56, 24.72], [1.98, 9.5, 24.44], [3.73, 1.53, 24.69], [1.94, 5.11, 24.64], [7.6, 7.63, 25.14], [4.09, 7.66, 25.2], [1.93, 1.67, 25.34], [7.7, 10.85, 25.9], [4.01, 10.85, 25.76], [1.89, 9.36, 44.51], [3.89, 5.02, 43.75], [7.7, 10.42, 43.73], [5.89, 9.15, 44.3], [7.64, 6.66, 42.19], [1.95, 8.16, 42.24], [5.81, 8.1, 42.18], [3.95, 6.71, 41.95], [5.75, 9.43, 40.18], [0.04, 5.39, 40.02], [3.86, 5.33, 40.02], [2.06, 9.39, 39.99], [3.81, 6.69, 38.1], [5.82, 8.16, 38.0], [1.97, 8.11, 38.0], [0.13, 6.68, 37.9], [1.92, 9.44, 36.05], [3.89, 5.41, 35.95], [0.04, 5.36, 35.94], [5.92, 9.43, 35.84], [7.68, 6.69, 33.99], [2.0, 8.16, 33.89], [5.84, 8.11, 33.89], [3.99, 6.68, 33.79], [5.8, 9.55, 32.02], [0.05, 5.24, 31.97], [3.91, 5.23, 31.92], [2.09, 9.56, 31.79], [3.86, 6.76, 30.19], [5.88, 8.2, 29.94], [2.01, 8.14, 29.9], [0.18, 6.72, 30.0], [1.92, 8.91, 27.77], [3.93, 5.38, 28.2], [0.11, 5.23, 28.28], [5.94, 8.98, 27.65], [1.85, 3.86, 44.51], [3.92, 10.52, 43.75], [7.67, 4.92, 43.73], [5.85, 3.64, 44.3], [7.61, 1.16, 42.19], [1.91, 2.66, 42.24], [5.78, 2.6, 42.18], [3.92, 1.21, 41.95], [5.72, 3.92, 40.18], [0.07, 10.89, 40.02], [3.9, 10.83, 40.02], [2.02, 3.89, 39.99], [3.78, 1.19, 38.1], [5.79, 2.66, 38.0], [1.94, 2.6, 38.0], [0.09, 1.18, 37.9], [1.88, 3.94, 36.05], [3.93, 10.91, 35.95], [0.08, 10.86, 35.94], [5.89, 3.93, 35.84], [7.64, 1.19, 33.99], [1.96, 2.66, 33.89], [5.8, 2.6, 33.89], [3.96, 1.18, 33.79], [5.73, 3.78, 31.83], [0.03, 0.05, 31.71], [3.95, 10.95, 31.78], [2.06, 3.81, 31.66], [3.83, 1.16, 29.68], [5.84, 2.64, 29.46], [1.97, 2.58, 29.56], [0.14, 1.12, 29.37], [1.93, 4.01, 27.61], [3.92, 10.35, 27.88], [0.1, 10.34, 27.63], [5.96, 4.22, 27.33]], "relaxed_positions_A": [[3.73, 0.2, 6.7], [0.1, 0.2, 6.69], [5.83, 9.2, 7.04], [3.61, 3.3, 7.13], [0.25, 3.3, 7.14], [5.8, 6.05, 7.92], [4.01, 9.54, 7.69], [5.77, 1.58, 8.02], [7.74, 9.54, 7.69], [0.03, 1.71, 7.91], [1.99, 9.26, 7.58], [3.83, 1.71, 7.91], [1.95, 4.87, 8.16], [7.53, 7.68, 8.48], [4.09, 7.69, 8.49], [1.93, 1.41, 8.5], [7.54, 10.48, 9.21], [4.18, 10.47, 9.22], [4.13, 5.15, 9.38], [7.46, 5.14, 9.38], [1.95, 6.83, 9.87], [4.1, 2.29, 9.91], [7.47, 2.27, 9.91], [2.0, 10.73, 10.47], [3.75, 7.1, 10.41], [1.95, 3.94, 10.5], [7.73, 7.11, 10.43], [0.08, 3.9, 10.8], [5.8, 7.09, 10.59], [4.01, 3.91, 10.83], [5.78, 0.52, 10.8], [0.44, 8.68, 11.39], [3.5, 8.67, 11.41], [5.8, 4.04, 11.42], [0.26, 5.81, 11.84], [3.66, 5.8, 11.84], [3.59, 0.29, 12.2], [0.27, 0.29, 12.21], [5.84, 9.58, 12.64], [3.47, 3.17, 12.65], [0.4, 3.18, 12.68], [5.8, 5.93, 13.23], [4.08, 9.43, 13.24], [5.76, 1.62, 13.25], [0.15, 9.42, 13.28], [7.61, 1.59, 13.58], [1.99, 9.39, 13.62], [3.68, 1.57, 13.62], [1.95, 5.08, 13.63], [7.36, 7.82, 14.19], [4.29, 7.83, 14.22], [1.91, 1.42, 14.23], [7.49, 10.72, 14.65], [4.17, 10.72, 14.66], [4.14, 5.22, 15.0], [7.46, 5.21, 15.0], [1.95, 6.92, 15.43], [4.26, 2.33, 15.44], [7.33, 2.32, 15.47], [1.99, 10.58, 16.03], [3.71, 7.07, 16.03], [1.96, 3.88, 16.04], [7.64, 7.09, 16.07], [0.11, 3.91, 16.38], [5.8, 7.12, 16.41], [4.04, 3.93, 16.42], [5.77, 0.42, 16.42], [0.43, 8.68, 16.98], [3.5, 8.67, 17.01], [5.81, 4.08, 17.02], [0.3, 5.79, 17.45], [3.62, 5.79, 17.45], [3.59, 0.29, 17.79], [0.27, 0.29, 17.8], [5.84, 9.58, 18.22], [3.47, 3.17, 18.23], [0.4, 3.18, 18.26], [5.8, 5.93, 18.82], [4.08, 9.43, 18.82], [5.76, 1.62, 18.83], [0.15, 9.42, 18.86], [7.61, 1.59, 19.17], [1.99, 9.39, 19.2], [3.68, 1.57, 19.21], [1.95, 5.08, 19.22], [7.36, 7.82, 19.77], [4.29, 7.83, 19.8], [1.91, 1.42, 19.81], [7.49, 10.72, 20.24], [4.17, 10.72, 20.24], [4.12, 5.24, 20.6], [7.48, 5.22, 20.6], [1.95, 6.98, 21.06], [4.27, 2.35, 21.02], [7.31, 2.33, 21.05], [1.97, 10.52, 21.65], [3.74, 7.08, 21.61], [1.96, 3.88, 21.68], [7.64, 7.09, 21.65], [0.09, 3.9, 21.99], [5.8, 7.08, 22.0], [4.03, 3.92, 22.04], [5.76, 0.32, 21.98], [0.29, 8.75, 22.53], [3.67, 8.74, 22.52], [5.81, 4.13, 22.59], [0.3, 5.81, 23.03], [3.62, 5.82, 23.05], [3.6, 0.52, 23.22], [0.19, 0.48, 23.3], [5.85, 9.61, 23.99], [3.57, 3.31, 23.9], [0.32, 3.29, 23.92], [5.81, 5.98, 24.4], [3.94, 9.27, 24.47], [5.77, 1.73, 24.77], [0.07, 9.26, 24.49], [0.01, 1.55, 24.74], [1.98, 9.53, 24.37], [3.72, 1.52, 24.71], [1.95, 5.16, 24.69], [7.65, 7.6, 25.1], [4.04, 7.64, 25.14], [1.93, 1.67, 25.35], [7.71, 10.86, 25.9], [4.02, 10.83, 25.74], [1.89, 9.33, 44.53], [3.89, 4.99, 43.77], [7.7, 10.39, 43.75], [5.89, 9.12, 44.32], [7.64, 6.63, 42.21], [1.95, 8.13, 42.26], [5.82, 8.07, 42.19], [3.95, 6.68, 41.97], [5.76, 9.4, 40.2], [0.04, 5.36, 40.04], [3.86, 5.3, 40.04], [2.06, 9.36, 40.01], [3.81, 6.66, 38.12], [5.82, 8.13, 38.02], [1.97, 8.08, 38.02], [0.13, 6.65, 37.92], [1.92, 9.42, 36.07], [3.89, 5.38, 35.97], [0.04, 5.33, 35.96], [5.92, 9.4, 35.86], [7.68, 6.66, 34.01], [2.0, 8.13, 33.91], [5.84, 8.08, 33.9], [3.99, 6.65, 33.81], [5.79, 9.51, 32.01], [0.05, 5.21, 31.99], [3.9, 5.21, 31.94], [2.08, 9.52, 31.79], [3.84, 6.74, 30.2], [5.87, 8.17, 29.93], [1.98, 8.12, 29.89], [0.16, 6.68, 30.01], [1.89, 8.87, 27.72], [3.91, 5.33, 28.22], [0.09, 5.21, 28.28], [5.94, 8.96, 27.62], [1.85, 3.83, 44.53], [3.92, 10.49, 43.77], [7.67, 4.89, 43.75], [5.85, 3.61, 44.32], [7.61, 1.13, 42.21], [1.91, 2.63, 42.26], [5.78, 2.57, 42.19], [3.92, 1.18, 41.97], [5.72, 3.89, 40.2], [0.08, 10.86, 40.04], [3.9, 10.8, 40.04], [2.02, 3.86, 40.01], [3.78, 1.16, 38.12], [5.79, 2.63, 38.02], [1.94, 2.58, 38.02], [0.1, 1.15, 37.92], [1.89, 3.91, 36.07], [3.93, 10.88, 35.97], [0.08, 10.83, 35.96], [5.89, 3.9, 35.86], [7.65, 1.16, 34.01], [1.97, 2.63, 33.91], [5.8, 2.58, 33.9], [3.96, 1.15, 33.81], [5.73, 3.76, 31.84], [0.02, 0.01, 31.74], [3.94, 10.92, 31.79], [2.06, 3.78, 31.67], [3.81, 1.14, 29.68], [5.83, 2.61, 29.5], [1.96, 2.56, 29.58], [0.13, 1.1, 29.39], [1.91, 3.96, 27.6], [3.9, 10.31, 27.91], [0.09, 10.34, 27.65], [5.94, 4.18, 27.33]], "largest_force_eV_per_A": 0.048}, "run_times": ["structure search with the learned potential PET-MAD and D3 (198 atoms): 729 s on 16 vCPUs (AMD EPYC).", "r²SCAN+rVV10 potentials and edges of a bulk crystal in our DFT code, 2 runs (4 to 36 atoms): 5 to 17 s each on 16 vCPUs (AMD EPYC).", "HSE06 band edges of a bulk crystal in our DFT code (36 atoms): 12 s on 60 vCPUs (AMD EPYC).", "HSE06 band edges of a bulk crystal in our DFT code (4 atoms): 7 s on 16 vCPUs (AMD EPYC).", "r²SCAN+rVV10 relaxation of a slab in our DFT code, 3 runs (72 to 198 atoms): 74 to 1,029 s each on 16 vCPUs (AMD EPYC, Intel Xeon).", "r²SCAN+rVV10 single point of a slab in our DFT code, 3 runs (72 to 198 atoms): 34 to 271 s each on 16 vCPUs (AMD EPYC, Intel Xeon)."]}